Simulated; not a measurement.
{"series": "Adsorption of RuO4 on bare oxides", "what_changes": "the oxide", "about": "These values are gathered from the members' own records, and the series may have further members that aren't given here. A pair of members is compared in the methods that have both. The methods disagree on it if two put it in opposite orders, each by more than any stated margin, and it's otherwise too close to tell if one is within that margin. Signs are counted likewise. A percentage is null where the mean size is within the margin. Agreement between methods doesn't show that they're right.", "quantities": [{"quantity": "adsorption energy, in eV", "methods_and_checks": ["Plane-wave PAW DFT, with one adsorbate in a periodic slab's cell. A learned potential proposed the poses, r²SCAN+rVV10 relaxed the best, and the other functionals took its lowest structure, which they relaxed again on metals and left as it was elsewhere, so another form may be lower in them. Each value is for the lowest structure found in which the adsorbate stays whole, counted from the clean slab and the free adsorbate, and is negative for binding. A member that reacted in every start, or in effect in its lowest structure, is missing. Reactions weren't searched for and no barrier was calculated, so a member with no remark on a lower product may be only metastable too. Members can also differ in their cell, as each one's coverage shows, and unlike surfaces in their slab's thickness and in how fully they're ended."], "members": [{"member": "bare MgO(100)", "note": "0.7 per nm²; O bonded to the surface's Mg at 2.13 Å; its class is unchecked against measurements; its own record has a doubt", "r²SCAN+rVV10": -1.04, "rev-vdW-DF2": -0.79, "RPBE-D3": -0.94, "HSE06-D3": -0.82}, {"member": "bare α-Al₂O₃(0001)", "note": "0.7 per nm²; O bonded to the surface's Al at 1.95 Å; its class is unchecked against measurements; its own record has a doubt", "r²SCAN+rVV10": -1.56, "rev-vdW-DF2": -1.4, "RPBE-D3": -1.41, "HSE06-D3": -0.92}, {"member": "bare α-quartz SiO₂(0001), closed by siloxane bridges", "note": "0.7 per nm²; no bond to the surface; its class is unchecked against measurements", "r²SCAN+rVV10": -0.35, "rev-vdW-DF2": -0.26, "RPBE-D3": -0.36, "HSE06-D3": -0.41, "ωB97M-V": -0.34}, {"member": "bare anatase TiO₂(101)", "note": "0.9 per nm²; O bonded to the surface's Ti at 2.45 Å; its class is unchecked against measurements", "r²SCAN+rVV10": -0.84, "rev-vdW-DF2": -0.62, "RPBE-D3": -0.71, "HSE06-D3": -0.81, "ωB97M-V": -0.73}, {"member": "bare Cu₂O(111)", "note": "0.8 per nm²; O bonded to the surface's Cu at 1.84 Å, with 1 Ru–O bond much stretched, with 1 Cu–O bond of the slab opened, reaching below the outermost atoms; counted from another form of the clean slab, 0.12 eV below its first in r²SCAN+rVV10; its class is unchecked against measurements; its own record has a doubt", "r²SCAN+rVV10": -2.55, "rev-vdW-DF2": -1.38, "RPBE-D3": -1.04, "HSE06-D3": -1.75, "ωB97M-V": -1.85}, {"member": "bare wurtzite ZnO(10-10)", "note": "0.7 per nm²; O bonded to the surface's Zn at 2.04 Å; its class is unchecked against measurements; its own record has a doubt", "r²SCAN+rVV10": -1.3, "rev-vdW-DF2": -0.99, "RPBE-D3": -1.16, "HSE06-D3": -0.82}, {"member": "bare β-Ga₂O₃(010)", "note": "0.7 per nm²; O bonded to the surface's Ga at 1.91 Å; counted from a metastable form of the clean slab; its class is unchecked against measurements; its own record has a doubt", "r²SCAN+rVV10": -1.91, "rev-vdW-DF2": -1.44, "RPBE-D3": -1.17, "HSE06-D3": -1.45}, {"member": "bare bixbyite Y₂O₃(111)", "note": "0.5 per nm²; O bonded to the surface's Y at 2.41 Å; its class is unchecked against measurements; its own record has a doubt", "r²SCAN+rVV10": -1.63, "rev-vdW-DF2": -1.41, "RPBE-D3": -1.41, "HSE06-D3": -1.34}, {"member": "bare monoclinic ZrO₂(-111)", "note": "0.8 per nm²; O bonded to the surface's Zr at 2.36 Å; its class is unchecked against measurements", "r²SCAN+rVV10": -1.33, "rev-vdW-DF2": -1.01, "RPBE-D3": -0.7, "HSE06-D3": -1.11, "ωB97M-V": -1.04}, {"member": "bare α-MoO₃(010)", "note": "0.8 per nm²; no bond to the surface; its class is unchecked against measurements", "r²SCAN+rVV10": -0.4, "rev-vdW-DF2": -0.23, "RPBE-D3": -0.32, "HSE06-D3": -0.38, "ωB97M-V": -0.37}, {"member": "bare bixbyite In₂O₃(111)", "note": "0.6 per nm²; Ru bonded to the surface's O at 2.33 Å; its class is unchecked against measurements; its own record has a doubt", "r²SCAN+rVV10": -1.19, "rev-vdW-DF2": -0.82, "RPBE-D3": -0.67, "HSE06-D3": -1.03}, {"member": "bare rutile SnO₂(110)", "note": "0.8 per nm²; O bonded to the surface's Sn at 2.29 Å; its class is unchecked against measurements", "r²SCAN+rVV10": -1.39, "rev-vdW-DF2": -0.97, "RPBE-D3": -0.82, "HSE06-D3": -1.14, "ωB97M-V": -1.09}, {"member": "bare hexagonal La₂O₃(0001)", "note": "0.8 per nm²; O bonded to the surface's La at 2.60 Å; its class is unchecked against measurements", "r²SCAN+rVV10": -1.29, "rev-vdW-DF2": -1.02, "RPBE-D3": -0.69, "HSE06-D3": -1.15, "ωB97M-V": -0.92}, {"member": "bare monoclinic HfO₂(-111)", "note": "0.8 per nm²; O bonded to the surface's Hf at 2.31 Å; its class is unchecked against measurements; its own record has a doubt", "r²SCAN+rVV10": -1.41, "rev-vdW-DF2": -1.04, "RPBE-D3": -0.59, "HSE06-D3": -1.08}, {"member": "bare monoclinic WO₃(001)", "note": "0.9 per nm²; O bonded to the surface's W at 2.36 Å; its class is unchecked against measurements", "r²SCAN+rVV10": -0.86, "rev-vdW-DF2": -0.6, "RPBE-D3": -0.66, "HSE06-D3": -0.81, "ωB97M-V": -0.78}], "agreement": {"margin": 0.05, "all methods": {"on_each_member's_sign": {"agree": 15, "disagree": 0}, "on_each_pair's_order": {"agree": 58, "disagree": 27, "too_close_to_tell": 20}}, "rev-vdW-DF2 against r²SCAN+rVV10": {"on_each_member's_sign": {"agree": 15, "disagree": 0}, "on_each_pair's_order": {"agree": 86, "disagree": 1, "too_close_to_tell": 18}, "mean_difference": 0.338, "mean_absolute_difference_as_percent_of_the_mean_size": 26.6, "mean_absolute_difference_in_changes_between_members_as_percent_of_their_mean_size": 36.4}, "RPBE-D3 against r²SCAN+rVV10": {"on_each_member's_sign": {"agree": 15, "disagree": 0}, "on_each_pair's_order": {"agree": 71, "disagree": 18, "too_close_to_tell": 16}, "mean_difference": 0.427, "mean_absolute_difference_as_percent_of_the_mean_size": 33.7, "mean_absolute_difference_in_changes_between_members_as_percent_of_their_mean_size": 69.7}, "HSE06-D3 against r²SCAN+rVV10": {"on_each_member's_sign": {"agree": 15, "disagree": 0}, "on_each_pair's_order": {"agree": 83, "disagree": 7, "too_close_to_tell": 15}, "mean_difference": 0.269, "mean_absolute_difference_as_percent_of_the_mean_size": 21.8, "mean_absolute_difference_in_changes_between_members_as_percent_of_their_mean_size": 44.2}, "ωB97M-V against r²SCAN+rVV10": {"on_each_member's_sign": {"agree": 8, "disagree": 0}, "on_each_pair's_order": {"agree": 24, "disagree": 0, "too_close_to_tell": 4}, "mean_difference": 0.236, "mean_absolute_difference_as_percent_of_the_mean_size": 21.0, "mean_absolute_difference_in_changes_between_members_as_percent_of_their_mean_size": 33.1}}}]}